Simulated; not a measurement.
{"formula": "Pb4Hf2Nb2O13", "space_group": "P1", "property": "orbital make-up of the electronic states", "method": {"name": "r²SCAN, with Löwdin's projections of the states", "program": "our DFT code", "known_error": "In our tests on 61 crystals, our DFT code and VASP agreed within 0.05 eV on a centre and 1 point on a share nine times in ten, but another choice of orbitals often changes a share by 10 to 60% of itself, and typically moves a centre by 0.1 eV, or by 0.3 for an early metal's d and 0.7 for a metal's p."}, "notes": ["Our DFT code projects the states on free atoms' orbitals, made orthogonal by Löwdin's method, and our own script averages over energy, so counts and shares are approximate.", "A shell's centre is the mean energy of the middle 80% of its filled states, over all its element's atoms, and its marks are the means around their 10% and 90% points. Its count includes its share of the bonds, so a formally empty shell has one too.", "What a shell has below the lowest energy that is counted, as in the 2s bands of N, O and F, is left out, so its count can be short.", "Energies are from the valence-band top, and states are counted down to −12 eV, or −17 for Pb 6s. A shell may have gaps between its marks, so its centre is a mean and needn't be a level. Weight in a distant band can pull a mark far out, and the centre too.", "The shares of the highest filled and the lowest empty state are means over any states that are degenerate with them. Those within 0.3 eV can differ, since a flatter band nearby can outweigh that state.", "The rest of the states lies in shells that aren't named, such as most elements' outer s, or in no orbital, as between the atoms. Most metals' empty p shells aren't projected on, so their neighbours' counts and shares take in part of that weight.", "These states are calculated without spin–orbit coupling, which would split Hf 5d and Pb 6p.", "The remaining notes are on the crystal's structure and ground state.", "The gap in r²SCAN is typically 20 to 30% too narrow, by our tests.", "With spin–orbit coupling a gap in r²SCAN is usually too narrow, so it needn't be nearer the real one than the gap without."], "values": {"filled_shells": {"Pb 6s": {"electrons_per_atom": 1.8, "centre_eV": -5.31, "lower_mark_eV": -7.1, "upper_mark_eV": -0.4}, "Pb 6p": {"electrons_per_atom": 1.0, "centre_eV": -2.61, "lower_mark_eV": -4.7, "upper_mark_eV": -0.6}, "Hf 5d": {"electrons_per_atom": 1.7, "centre_eV": -2.94, "lower_mark_eV": -4.9, "upper_mark_eV": -1.0}, "Nb 4d": {"electrons_per_atom": 2.5, "centre_eV": -3.49, "lower_mark_eV": -4.8, "upper_mark_eV": -1.5}, "O 2p": {"electrons_per_atom": 4.9, "centre_eV": -2.07, "lower_mark_eV": -4.4, "upper_mark_eV": -0.5}}, "shares_within_0.3_eV_of_the_valence_band_top_percent": {"O 2p": 72, "Pb 6s": 18, "Pb 6p": 5, "Hf 5d": 2, "Nb 4d": 2, "the rest": 2}, "shares_within_0.3_eV_of_the_conduction_band_bottom_percent": {"Pb 6p": 67, "O 2p": 11, "Pb 6s": 4, "Nb 4d": 3, "Hf 5d": 1, "the rest": 14}, "shares_of_the_highest_filled_state_percent": {"O 2p": 69, "Pb 6s": 22, "Pb 6p": 4, "Hf 5d": 3, "the rest": 1}, "shares_of_the_lowest_empty_state_percent": {"Pb 6p": 69, "O 2p": 10, "Nb 4d": 3, "Pb 6s": 3, "the rest": 15}}, "structure": {"cell": {"a": 7.582, "b": 7.588, "c": 7.588, "alpha": 89.53, "beta": 60.09, "gamma": 60.01}, "sites": [["Pb", "1a", 0, 0, 0], ["Pb", "1a", 0.0384, 0.9288, 0.4755], ["Pb", "1a", 0.498, 0.0012, 0.0036], ["Pb", "1a", 0.5587, 0.4657, 0.9226], ["Hf", "1a", 0.0427, 0.4603, 0.4602], ["Hf", "1a", 0.5445, 0.4576, 0.4581], ["Nb", "1a", 0.0287, 0.4815, 0.9664], ["Nb", "1a", 0.5244, 0.9692, 0.4833], ["O", "1a", 0.1821, 0.375, 0.1355], ["O", "1a", 0.272, 0.5523, 0.4099], ["O", "1a", 0.2959, 0.1428, 0.7705], ["O", "1a", 0.2944, 0.5122, 0.782], ["O", "1a", 0.3166, 0.1387, 0.3783], ["O", "1a", 0.4159, 0.7817, 0.5188], ["O", "1a", 0.6828, 0.1338, 0.378], ["O", "1a", 0.7755, 0.0938, 0.8525], ["O", "1a", 0.7783, 0.3963, 0.5534], ["O", "1a", 0.7938, 0.7872, 0.5213], ["O", "1a", 0.7975, 0.7713, 0.1407], ["O", "1a", 0.8116, 0.3745, 0.1328], ["O", "1a", 0.915, 0.5135, 0.7829]], "relaxed_in": "r²SCAN", "starting_structure": "a guess, made by putting other elements into another crystal's structure, and relaxing or resizing it with learned potentials"}, "ground_state": {"method": "r²SCAN", "program": "our DFT code", "energy_above_hull_meV_per_atom": 0, "magnetic_order": "none"}, "run_times": {"this_property": ["Our DFT code, r²SCAN single point with density of states (21 atoms, 4×4×4 k-mesh, 9×9×9 k-mesh for the density of states): 3.7 min on 16 vCPUs (Intel Xeon)."]}}